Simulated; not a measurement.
{"title": "Diffusion of In through Ta₄N₅, as an interstitial", "series": ["Guests in Ta₄N₅, between the sites", "In in conducting nitrides, between the sites"], "method": "Plane-wave PAW DFT in our DFT code, in a neutral periodic cell of the ideal crystal, of fixed size, at 0 K, with no zero-point energy or spin–orbit coupling. The learned potentials PET-MAD-S 1.6 and PET-OMat-S 1.0 proposed starting structures, and give none of the values. r²SCAN relaxed them with quicker settings: a 2×2×2 k-mesh, a smearing of 0.2 eV, coarser grids, larger cores for a host's late metals, and plane waves that fade out around 390 eV. r²SCAN's energies are single points at those structures, on a 5×5×5 mesh (interpolated from a coarser one) with that cutoff at 510 eV and a search for lower electronic and magnetic states, and are extrapolated from a smearing of 0.1 eV to none. PBEsol, RPBE and optB86b-vdW gave single points on the coarse mesh, with spin only where r²SCAN has moments and with those structures stretched to each one's own lattice, and take r²SCAN's correction for the mesh. Tantalum has 13 valence electrons.", "search": "As the barrier was high, each potential first led a narrow search of its own. Since a low form had been set aside, a wider search let a displaced atom go about 6.2 Å from the guest, in place of 4.7. That one is kept. In it the potential found 50 forms and tried 164 paths between them. Over all the searches, r²SCAN made 80 relaxations, screened the saddles that could matter by single points, and made 43 climbing-image elastic bands, from bent starts. No saddle's vibrations were calculated. The search lets the guest push out a host atom that stays near, but adds no other defect to the ideal crystal. This is diffusion through the perfect lattice, while in a real film grain boundaries are often much faster.", "definitions": "The migration barrier is the highest saddle of the lowest path found on which the guest can travel without end, over the defect's lowest form. The highest saddle over the guest's own element is the solution energy plus the barrier. The guest comes from body-centred tetragonal In. A relaxation volume is by how much the defect would swell the crystal at a fixed shape (which the bulk modulus also assumes), and directions are on the conventional cell's three axes.", "known_errors": "Interstitials' barriers in compounds haven't been checked against measurements. In tests, a final mesh 1.6 times as dense moved 9 barriers by 0.01 eV on average (0.4% of their size, and 0.03 eV at most), and 21 vacancies' formation energies by 0.03 eV on average (1.4% of their size, and 0.13 eV at most). Cells of twice the size moved 14 barriers by 0.09 eV on average (3.0% of their size, and 0.39 eV at most), and 12 vacancies' formation energies by 0.07 eV on average (2.3% of their size, and 0.29 eV at most). VASP in our DFT code's place moved 7 barriers by 0.01 eV on average (0.3% of their size, and 0.02 eV at most), and 4 vacancies' formation energies by 0.01 eV on average (0.3% of their size, and 0.02 eV at most). The search can miss a lower path or form. Of 53 routes that a test searched again, twice as hard and with other potentials, 4 ended with a saddle or a resting form over 0.1 eV lower, and 2 with one that much higher, by up to 23% of the barrier. ", "host": {"name": "Ta₄N₅", "structure": "rock salt with ordered vacancies on a fifth of the metal sites", "space_group": "I4/m (87)", "r²SCAN lattice constants, Å": [6.864, 6.864, 4.267], "r²SCAN bulk modulus, GPa": 311, "supercell": "135 sites, at least 12.6 Å from their images", "formation energy, eV per atom": {"r²SCAN": -1.26, "PBEsol": -1.26, "RPBE": -0.89, "optB86b-vdW": -1.26}, "r²SCAN mean Bader charges, e": {"Ta": 2.19, "N": -1.75}, "r²SCAN chemical potentials, in eV from the pure elements'": {"Ta-rich": {"Ta": 0.0, "N": -2.27}, "N-rich (where Ta vacancies cost nothing)": {"Ta": -1.96, "N": -0.7}}}, "values": {"migration barrier, eV": {"r²SCAN": 4.28, "PBEsol": 4.51, "RPBE": 4.03, "optB86b-vdW": 4.29}, "solution energy, eV": {"r²SCAN": 4.61, "PBEsol": 4.73, "RPBE": 5.1, "optB86b-vdW": 4.76}, "highest saddle over the guest's own element, eV": {"r²SCAN": 8.89, "PBEsol": 9.24, "RPBE": 9.13, "optB86b-vdW": 9.05}, "directions": "That barrier is for travel along [0 0 1] or any equivalent.", "migration barrier in all three dimensions (an upper bound), eV": {"r²SCAN": 4.87, "PBEsol": 5.21, "RPBE": 4.65, "optB86b-vdW": 5.01}, "agreement": "r²SCAN, PBEsol, RPBE and optB86b-vdW put the migration barrier from 4.03 to 4.51 eV, a spread of 11% of r²SCAN's value."}, "rates": {"about": "Each is log₁₀ of a rate in s⁻¹, as ν exp(−E/kT) with that functional's energy. ν is 5.4 THz, the frequency in a sine-shaped well of the limiting hop's r²SCAN height, length and mass. That leaves out the entropy and the number of equivalent hops, which can add two or more decades, and an error of 0.1 eV is 0.75 decades at 400 °C.", "one interstitial's passages over the highest saddle": {"100 °C": {"r²SCAN": -45.1, "PBEsol": -48.2, "RPBE": -41.8, "optB86b-vdW": -45.2}, "400 °C": {"r²SCAN": -19.3, "PBEsol": -21.0, "RPBE": -17.5, "optB86b-vdW": -19.4}, "800 °C": {"r²SCAN": -7.4, "PBEsol": -8.5, "RPBE": -6.2, "optB86b-vdW": -7.4}}}, "the lowest form, in r²SCAN": {"form": "The guest is on a site of Ta, 0.1 Å from its centre. An atom of Ta (4.4 Å from the guest) lies off the sites, 2.14 Å from an atom of N.", "guest's nearest atoms' distances, Å": {"N": [2.18, 2.18, 2.19, 2.2, 2.21, 2.3]}, "guest's Bader charge, e": 1.78, "guest's Bader volume, Å³": 10.6, "guest's moment, μB": 0.0, "relaxation volume, Å³": 12.6, "atoms around the guest (x y z from it, Å)": "N 0.09 -0.16 2.17; N 0.71 2.07 -0.02; N 0.11 -0.15 -2.19; N -2.05 0.80 -0.04; N -0.55 -2.14 -0.02; N 2.17 -0.77 -0.03; Ta -1.95 0.55 -2.23; Ta -2.04 0.54 2.16; Ta 2.64 1.52 -0.03; Ta -1.16 2.83 -0.03; Ta -0.70 -2.17 2.20; Ta -0.72 -2.17 -2.22; Ta 2.28 -0.66 2.15; Ta 2.24 -0.65 -2.24; Ta 1.41 -2.99 -0.05"}, "the highest saddle, in r²SCAN": {"on a hop in which": "an atom of Ta moves 1.6 Å", "guest's nearest atoms' distances, Å": {"N": [2.2, 2.2, 2.21, 2.22, 2.24, 2.25]}, "guest's Bader charge, e": 1.74, "guest's Bader volume, Å³": 10.8, "guest's moment, μB": 0.0, "relaxation volume, Å³": 18.5, "atoms around the guest (x y z from it, Å)": "N -2.10 0.63 0.09; N 0.79 2.05 -0.09; N 0.07 -0.23 2.19; N 0.17 -0.07 -2.22; N 2.09 -0.83 -0.01; N -0.66 -2.15 -0.02; Ta -2.03 0.41 2.22; Ta -1.37 2.71 0.00; Ta 2.85 1.11 0.10; Ta 0.73 1.97 -2.29; Ta -2.74 -1.47 0.19; Ta -0.75 -2.23 2.19; Ta 2.26 -0.78 2.16; Ta 1.44 -2.90 -0.12; Ta 2.32 -0.85 -2.16; Ta -1.30 -1.29 -2.75"}, "path": {"about": "Energies here are r²SCAN's with the quicker settings, over form A, which is the lowest with the final ones. These hops can be repeated without end, and each round advances the guest by 4.27 Å along [0 0 1] on average.", "forms": {"A": {"energy, eV": 0.0, "form": "The guest is on a site of Ta, 0.1 Å from its centre. An atom of Ta (4.4 Å from the guest) lies off the sites, 2.14 Å from an atom of N."}, "B": {"energy, eV": 0.31, "form": "The guest is on a site of Ta, 0.06 Å from its centre. An atom of Ta (3.2 Å from the guest) lies off the sites, 2.17 Å from an atom of N."}, "C": {"energy, eV": 0.89, "form": "The guest lies off the sites, 2.01 Å from the nearest. Empty or shared site: Ta (2.8 Å from the guest). An atom of Ta (5.1 Å from the guest) lies off the sites, 2.15 Å from an atom of N."}, "D": {"energy, eV": 3.24, "form": "The guest lies off the sites, 1.97 Å from the nearest. Empty or shared sites: Ta (2.8 Å from the guest), Ta (5.1 Å from the guest). An atom of Ta (3.6 Å from the guest) lies off the sites, 1.91 Å from an atom of N. An atom of Ta (5.0 Å from the guest) lies off the sites, 2.16 Å from an atom of N."}, "E": {"energy, eV": 1.49, "form": "The guest lies off the sites, 2.03 Å from the nearest. Empty or shared sites: Ta (2.8 Å from the guest), Ta (5.1 Å from the guest). An atom of Ta (4.2 Å from the guest) lies off the sites, 1.97 Å from an atom of N. An atom of Ta (5.0 Å from the guest) lies off the sites, 2.05 Å from an atom of N."}, "F": {"energy, eV": 1.22, "form": "The guest is on a site of Ta, 0.04 Å from its centre. Empty or shared site: Ta (2.9 Å from the guest). An atom of Ta (3.1 Å from the guest) lies off the sites, 2.16 Å from an atom of N. An atom of Ta (3.1 Å from the guest) lies off the sites, 2.17 Å from an atom of N."}, "G": {"energy, eV": 3.82, "form": "The guest is on a site of Ta, 0.11 Å from its centre. Empty or shared sites: Ta (2.9 Å from the guest), Ta (3.1 Å from the guest). An atom of Ta (3.1 Å from the guest) lies off the sites, 2.15 Å from an atom of N. An atom of Ta (3.1 Å from the guest) lies off the sites, 2.15 Å from an atom of N. An atom of Ta (3.4 Å from the guest) lies off the sites, 1.91 Å from an atom of N."}, "H": {"energy, eV": 1.78, "form": "The guest is on a site of Ta, 0.33 Å from its centre. Empty or shared sites: Ta (2.7 Å from the guest), Ta (2.9 Å from the guest). An atom of Ta (3.0 Å from the guest) lies off the sites, 2.0 Å from an atom of N. An atom of Ta (3.1 Å from the guest) lies off the sites, 2.08 Å from an atom of N. An atom of Ta (4.8 Å from the guest) lies off the sites, 1.97 Å from an atom of N."}, "I": {"energy, eV": 1.47, "form": "The guest is on a site of Ta, 0.32 Å from its centre. Empty or shared sites: Ta (2.7 Å from the guest), Ta (2.9 Å from the guest). An atom of Ta (3.0 Å from the guest) lies off the sites, 2.03 Å from an atom of N. An atom of Ta (3.1 Å from the guest) lies off the sites, 2.05 Å from an atom of N. An atom of Ta (4.0 Å from the guest) lies off the sites, 1.95 Å from an atom of N."}, "J": {"energy, eV": 0.87, "form": "The guest is on a site of Ta, 0.11 Å from its centre. Empty or shared site: Ta (2.8 Å from the guest). An atom of Ta (3.1 Å from the guest) lies off the sites, 2.14 Å from an atom of N. An atom of Ta (3.1 Å from the guest) lies off the sites, 2.14 Å from an atom of N."}}, "hops": [{"from": "B", "to": "C", "in which": "the guest moves 2.82 Å", "top, eV": 2.57}, {"from": "C", "to": "D", "in which": "an atom of Ta moves 1.73 Å", "top, eV": 3.64}, {"from": "D", "to": "E", "in which": "an atom of Ta moves 1.57 Å", "top, eV": 3.59}, {"from": "E", "to": "F", "in which": "the guest moves 2.8 Å", "top, eV": 3.48}, {"from": "F", "to": "G", "in which": "an atom of Ta moves 1.6 Å", "top, eV": 4.04}, {"from": "G", "to": "H", "in which": "an atom of Ta moves 1.58 Å", "top, eV": 4.12}, {"from": "H", "to": "I", "in which": "the guest moves 2.56 Å", "top, eV": 2.49}, {"from": "I", "to": "J", "in which": "an atom of Ta moves 2.7 Å", "top, eV": 3.94}, {"from": "J", "to": "I", "in which": "an atom of Ta moves 2.7 Å", "top, eV": 3.94}, {"from": "I", "to": "H", "in which": "the guest moves 2.56 Å", "top, eV": 2.49}, {"from": "H", "to": "G", "in which": "an atom of Ta moves 1.58 Å", "top, eV": 4.12}, {"from": "G", "to": "F", "in which": "an atom of Ta moves 1.6 Å", "top, eV": 4.04}, {"from": "F", "to": "E", "in which": "the guest moves 2.8 Å", "top, eV": 3.48}, {"from": "E", "to": "D", "in which": "an atom of Ta moves 1.57 Å", "top, eV": 3.59}, {"from": "D", "to": "C", "in which": "an atom of Ta moves 1.73 Å", "top, eV": 3.64}, {"from": "C", "to": "B", "in which": "the guest moves 2.82 Å", "top, eV": 2.57}]}, "run_times": ["r²SCAN relaxation of the perfect supercell, in our DFT code (135 atoms): 188 s on 16 vCPUs (AMD EPYC).", "r²SCAN single points at the full cutoff, on the fine mesh with a search for lower electronic states, and on the coarse mesh, in our DFT code (135 atoms): 647 s on 16 vCPUs (AMD EPYC).", "single points in PBEsol, RPBE, optB86b-vdW, in our DFT code (135 atoms): 196 s on 8 vCPUs (AMD EPYC).", "relaxations of a reference crystal or molecule in each functional, in our DFT code, 8 runs (1 to 9 atoms): 5 to 170 s each on 8 vCPUs (AMD EPYC).", "a search for forms and paths with the learned potential PET-MAD-S 1.6, which only proposes structures, 2 runs (136 atoms): 4,015 to 4,144 s each on 8 vCPUs (AMD EPYC, Intel Xeon).", "a stretch of the search for the lowest path, which is many r²SCAN relaxations and elastic bands, in our DFT code, 7 runs (136 atoms): 2,014 to 3,245 s each on 16 vCPUs (AMD EPYC, Intel Xeon).", "a search for forms and paths with the learned potential PET-OMat-S 1.0, which only proposes structures (136 atoms): 3,892 s on 8 vCPUs (AMD EPYC).", "a stretch of the search for the lowest path, which is many r²SCAN relaxations and elastic bands, in our DFT code, 2 runs (136 atoms): 227 to 471 s each on one H100.", "r²SCAN single points at the full cutoff, on the fine mesh with a search for lower electronic states, and on the coarse mesh, in our DFT code, 5 runs (136 atoms): 44 to 61 s each on one H100.", "single points in PBEsol, RPBE, optB86b-vdW, in our DFT code (136 atoms): 32 s on one H100."]}